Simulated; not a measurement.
{"subject": "Diffusion of Ti along the Σ11 (113)[1-10] symmetric tilt boundary of Al (fcc)", "series": ["Solutes and the host's own atoms diffusing along the Σ11 (113)[1-10] symmetric tilt boundary of Al (fcc), in which the moving element changes", "Diffusion of Ti along grain boundaries of Al (fcc), in which the boundary changes", "Diffusion of Ti along the Σ11 (113)[1-10] symmetric tilt boundary of metals, in which the host changes"], "method": "Plane-wave PAW r²SCAN, at a cutoff of 360 eV, with no spin–orbit coupling, zero-point energy, tunnelling or entropy. The periodic cell has 154 sites and one defect, 9.4 Å from its images. Its size is fixed, as are the atoms at its second boundary, 13.4 Å away. The perfect crystal's cell has 108 sites, and meshes that are about as dense. The perfect crystal's lowest form was also relaxed in r²SCAN in a cell of 256 sites. That changes its lowest energy by -0.12 eV in r²SCAN, and the segregation energies count from there. PBEsol and RPBE take r²SCAN's change. The perfect crystal's barriers are still the smaller cell's. A learned potential proposed the defect's forms and the hops between them, some of several atoms at once, within about 4.5 Å of the boundary. An optimiser of ours then relaxed on r²SCAN's forces the forms that might be lowest, and the forms and saddles of the lowest routes, aiming at 0.03 eV/Å, on 4 k-points and with a Gaussian smearing of 0.25 eV. Those runs had no spin. It passed by those of the host's hops that the potential, corrected by the case's DFT results, put about 0.3 eV or more under their route's top. Hops in which atoms pass from site to site in a ring round the cell were left out. Each relaxed hop was traced from end to end, in steps that move no atom by more than about 1 Å, so a short one may have no points but its ends and its top. No frequencies were calculated. Each energy is a single point on 24 k-points, with a search for lower electronic states, extrapolated from a smearing of 0.15 eV. There the program solves a few k-points and interpolates to the rest, and the search's trials take a coarser mesh. The other methods are such single points on r²SCAN's deciding structures, on 24 k-points, scaled to their own volume of Al: PBEsol (330 eV, lengths × 1.0048) and RPBE (330 eV, lengths × 1.0177). Lengths, charges and moments are r²SCAN's. A route is a chain of hops that carries Ti on without end, at least partly along the named direction, and its migration barrier is its highest point over that defect's lowest form. A guest and its vacancy or extra atom travel together, within about half the cell's width, so routes on which they part are left out. Each activation energy counts from the lowest state in its own cell, so where the boundary binds the mover it can have a higher one than the crystal and still carry more. An activation energy adds the cost of forming that defect from the lowest state of Ti in the same cell, with the host's atoms taken from or given to the perfect crystal.", "known_errors": "In random cases without a gap, a second search, twice as hard and on another potential, changed the easiest direction's value by 0.03 eV on average (2% of the mean value), and by over 0.1 eV in 4 of 32, and the other direction's by 0.02 eV on average (1% of the mean value), and by over 0.1 eV in 3 of 32. In tests, mostly of metals' grain boundaries, a new search in a cell of about twice the area changed the easiest direction's value by 0.15 eV on average (8% of the mean value), and by over 0.1 eV in 7 of 12, and the other direction's by 0.13 eV on average (6% of the mean value), and by over 0.1 eV in 3 of 11. One ordered boundary or interface at 0 K isn't a real one, which is more disordered and has many routes. Ti in Al still feels its images in these cells. ", "lab_check": "This sort missed its lab check, of activation energies in metals. Differences between guests in one metal were off by 0.41 eV, or 148% of their measured size. Differences between metals' self-diffusion were off by 0.50 eV, or 54% of their measured size. Most guests' measurements are of the triple product, which includes segregation, and were compared with the route's top over the guest in the perfect crystal. The median of three of our higher-energy boundaries stood for a polycrystal. Each was taken in its easiest direction, though a real polycrystal needs the harder ones too.", "clean_boundary": {"method": "r²SCAN", "crystal": "fcc", "sigma": 11, "disorientation_deg": 50.48, "energy_J_m2": 0.238, "excess_volume_A": 0.19, "work_of_separation_J_m2": 1.95, "roomiest_hole_radius_A": 2.15, "roomiest_hole_radius_in_the_bulk_A": 2.0, "repeat_in_coincidence_cells": 1, "found_by": "A search of 2,033 trials on interatomic potentials, ranked by the learned PET-MAD, varied the grains' slide, the boundary's number of atoms and its repeat, at the crystal's composition. r²SCAN relaxed the lowest candidates, and this is the lowest of those that ended soundly, or the simplest that ties with it."}, "doubts": ["Some of these results are doubtful; see the notes after them."], "in_the_perfect_crystal": [{"defect": "Ti on a site", "searched": {"PET-MAD": {"starts": 5, "forms": 1}, "r²SCAN": {"forms": 1}}, "forms": [{"form": "A", "Ti": {"neighbours_A": {"Al": [2.8, 2.8, 2.8, 2.8, 2.8, 2.8, 2.8, 2.8, 2.8, 2.8, 2.81, 2.81]}, "next_atom_beyond_those_A": 4.01, "Voronoi_volume_A3": 15.6, "from_the_nearest_Al_site_A": 0.0}, "over_the_lowest_form_eV": {"r²SCAN": 0.0}}], "lowest_form_over_the_lowest_state_of_Ti_here_eV": {"r²SCAN": 0.0, "PBEsol": 0.0, "RPBE": 0.0}}, {"defect": "Ti in place of Al, with one Al vacancy", "searched": {"PET-MAD": {"starts": 20, "forms": 5, "paths": 15}, "r²SCAN": {"forms": 4, "paths": 1}}, "forms": [{"form": "A", "Ti": {"neighbours_A": {"Al": [2.79, 2.79, 2.8, 2.8, 2.8, 2.8, 2.8, 2.8, 2.82, 2.82, 2.82, 2.82]}, "next_atom_beyond_those_A": 3.99, "Voronoi_volume_A3": 15.6, "from_the_nearest_Al_site_A": 0.03}, "emptiest_Al_site_before_it_was_emptied": {"neighbours_A": {"Al": [2.82, 2.82, 2.82, 2.82, 2.82, 2.82, 2.82, 2.82, 2.82, 2.82, 2.82, 2.82]}, "next_atom_beyond_those_A": 3.99, "Voronoi_volume_A3": 15.9}, "nearest_atom_to_that_site_now_A": 2.77, "Ti_to_that_A": 3.96, "over_the_lowest_form_eV": {"r²SCAN": 0.0}}, {"form": "B", "Ti": {"neighbours_A": {"Al": [2.79, 2.79, 2.79, 2.79, 2.79, 2.8, 2.8, 2.8, 2.8, 2.8, 2.8]}, "next_atom_beyond_those_A": 3.94, "Voronoi_volume_A3": 16.6, "from_the_nearest_Al_site_A": 0.0}, "emptiest_Al_site_before_it_was_emptied": {"neighbours_A": {"Al": [2.82, 2.82, 2.82, 2.82, 2.82, 2.82, 2.82, 2.82, 2.82, 2.82, 2.82, 2.82]}, "next_atom_beyond_those_A": 3.99, "Voronoi_volume_A3": 15.9}, "nearest_atom_to_that_site_now_A": 2.75, "Ti_to_that_A": 2.83, "over_the_lowest_form_eV": {"r²SCAN": 0.34}}], "lowest_form_over_the_lowest_state_of_Ti_here_eV": {"r²SCAN": 0.64, "PBEsol": 0.69, "RPBE": 0.57}, "main_hops": [{"hop": 1, "between_forms": ["B", "B"], "atoms_that_move_A": [["Ti", 2.83]], "Ti_at_the_top": {"neighbours_A": {"Al": [2.62, 2.62, 2.62, 2.62, 3.01, 3.01, 3.01, 3.02]}, "next_atom_beyond_those_A": 3.66, "Voronoi_volume_A3": 19.8}, "top_over_its_two_ends_eV": {"r²SCAN": [1.34, 1.34]}, "top_over_the_lowest_form_eV": {"r²SCAN": 1.68}}], "lowest_route_in_any_direction": {"hops_in_a_repeat": 4, "repeat_A": 2.83, "highest_hop": 1, "migration_barrier_eV": {"r²SCAN": 1.68, "PBEsol": 1.58, "RPBE": 1.48}}}, {"defect": "Ti as an interstitial, or on a site beside an interstitial Al atom", "not_calculated": "The learned potential put this defect's forms, and any routes that it found, over 1 eV above another's."}], "at_the_boundary": [{"defect": "Ti on a site", "searched": {"PET-MAD": {"starts": 20, "forms": 4}, "r²SCAN": {"forms": 3}}, "forms": [{"form": "A", "Ti": {"height_A": 3.69, "neighbours_A": {"Al": [2.77, 2.77, 2.8, 2.8, 2.8, 2.8, 2.8, 2.81, 2.81, 2.82, 2.82, 2.84]}, "next_atom_beyond_those_A": 4.01, "Voronoi_volume_A3": 15.6, "from_the_nearest_Al_site_A": 0.04}, "over_the_lowest_form_eV": {"r²SCAN": 0.0}}, {"form": "B", "Ti": {"height_A": 0.0, "neighbours_A": {"Al": [2.8, 2.8, 2.82, 2.82, 2.83, 2.83, 2.85, 2.85, 2.85, 2.85, 2.89, 2.89]}, "next_atom_beyond_those_A": 4.09, "Voronoi_volume_A3": 16.4, "from_the_nearest_Al_site_A": 0.07}, "over_the_lowest_form_eV": {"r²SCAN": 0.03}}, {"form": "C", "Ti": {"height_A": 2.45, "neighbours_A": {"Al": [2.79, 2.79, 2.79, 2.8, 2.8, 2.81, 2.82, 2.82, 2.82, 2.83, 2.83, 2.84]}, "next_atom_beyond_those_A": 3.99, "Voronoi_volume_A3": 15.7, "from_the_nearest_Al_site_A": 0.01}, "over_the_lowest_form_eV": {"r²SCAN": 0.08}}], "lowest_form_over_the_lowest_state_of_Ti_here_eV": {"r²SCAN": 0.0, "PBEsol": 0.0, "RPBE": 0.0}}, {"defect": "Ti in place of Al, with one Al vacancy", "searched": {"PET-MAD": {"starts": 103, "forms": 76, "paths": 107}, "r²SCAN": {"forms": 11, "paths": 3, "further_tops_looked_at": 1}}, "forms": [{"form": "A", "Ti": {"height_A": 3.67, "neighbours_A": {"Al": [2.75, 2.77, 2.79, 2.8, 2.8, 2.8, 2.81, 2.82, 2.82, 2.82, 2.83, 2.84]}, "next_atom_beyond_those_A": 4.01, "Voronoi_volume_A3": 15.6, "from_the_nearest_Al_site_A": 0.05}, "emptiest_Al_site_before_it_was_emptied": {"height_A": 1.34, "neighbours_A": {"Al": [2.67, 2.79, 2.8, 2.8, 2.8, 2.8, 2.82, 2.82, 2.87, 2.9, 2.9]}, "next_atom_beyond_those_A": 3.89, "Voronoi_volume_A3": 16.5}, "nearest_atom_to_that_site_now_A": 2.5, "Ti_to_that_A": 5.61, "over_the_lowest_form_eV": {"r²SCAN": 0.0}}, {"form": "B", "Ti": {"height_A": 2.44, "neighbours_A": {"Al": [2.78, 2.78, 2.78, 2.81, 2.81, 2.81, 2.81, 2.81, 2.82, 2.83, 2.83, 2.85]}, "next_atom_beyond_those_A": 3.99, "Voronoi_volume_A3": 15.7, "from_the_nearest_Al_site_A": 0.04}, "emptiest_Al_site_before_it_was_emptied": {"height_A": 1.34, "neighbours_A": {"Al": [2.67, 2.79, 2.8, 2.8, 2.8, 2.8, 2.82, 2.82, 2.87, 2.9, 2.9]}, "next_atom_beyond_those_A": 3.89, "Voronoi_volume_A3": 16.5}, "nearest_atom_to_that_site_now_A": 2.5, "Ti_to_that_A": 3.93, "over_the_lowest_form_eV": {"r²SCAN": 0.03}}, {"form": "C", "Ti": {"height_A": 3.69, "neighbours_A": {"Al": [2.77, 2.77, 2.79, 2.8, 2.8, 2.8, 2.81, 2.81, 2.81, 2.82, 2.82, 2.84]}, "next_atom_beyond_those_A": 4.01, "Voronoi_volume_A3": 15.6, "from_the_nearest_Al_site_A": 0.04}, "emptiest_Al_site_before_it_was_emptied": {"height_A": 3.72, "neighbours_A": {"Al": [2.8, 2.8, 2.81, 2.82, 2.82, 2.82, 2.82, 2.82, 2.82, 2.84, 2.84, 2.85]}, "next_atom_beyond_those_A": 3.98, "Voronoi_volume_A3": 15.9}, "nearest_atom_to_that_site_now_A": 2.73, "Ti_to_that_A": 5.65, "over_the_lowest_form_eV": {"r²SCAN": 0.11}}, {"form": "D", "Ti": {"height_A": 2.47, "neighbours_A": {"Al": [2.77, 2.77, 2.78, 2.79, 2.8, 2.81, 2.81, 2.81, 2.82, 2.82, 2.83]}, "next_atom_beyond_those_A": 3.97, "Voronoi_volume_A3": 16.7, "from_the_nearest_Al_site_A": 0.03}, "emptiest_Al_site_before_it_was_emptied": {"height_A": 1.34, "neighbours_A": {"Al": [2.67, 2.79, 2.8, 2.8, 2.8, 2.8, 2.82, 2.82, 2.87, 2.9, 2.9]}, "next_atom_beyond_those_A": 3.89, "Voronoi_volume_A3": 16.5}, "nearest_atom_to_that_site_now_A": 2.51, "Ti_to_that_A": 2.81, "over_the_lowest_form_eV": {"r²SCAN": 0.43}}, {"form": "E", "Ti": {"height_A": 1.28, "neighbours_A": {"Al": [2.65, 2.75, 2.77, 2.77, 2.81, 2.84, 2.85, 2.85, 2.87, 2.87]}, "next_atom_beyond_those_A": 3.47, "Voronoi_volume_A3": 17.6, "from_the_nearest_Al_site_A": 0.17}, "emptiest_Al_site_before_it_was_emptied": {"height_A": 1.34, "neighbours_A": {"Al": [2.67, 2.79, 2.8, 2.8, 2.8, 2.8, 2.82, 2.82, 2.87, 2.9, 2.9]}, "next_atom_beyond_those_A": 3.89, "Voronoi_volume_A3": 16.5}, "nearest_atom_to_that_site_now_A": 2.38, "Ti_to_that_A": 2.68, "over_the_lowest_form_eV": {"r²SCAN": 0.61}}, {"form": "F", "Ti": {"height_A": 1.29, "neighbours_A": {"Al": [2.66, 2.77, 2.78, 2.79, 2.79, 2.81, 2.81, 2.83, 2.85, 2.85]}, "next_atom_beyond_those_A": 3.74, "Voronoi_volume_A3": 17.4, "from_the_nearest_Al_site_A": 0.07}, "emptiest_Al_site_before_it_was_emptied": {"height_A": 2.47, "neighbours_A": {"Al": [2.79, 2.8, 2.8, 2.82, 2.82, 2.84, 2.84, 2.84, 2.84, 2.85, 2.87, 2.87]}, "next_atom_beyond_those_A": 3.97, "Voronoi_volume_A3": 16.1}, "nearest_atom_to_that_site_now_A": 2.72, "Ti_to_that_A": 2.82, "over_the_lowest_form_eV": {"r²SCAN": 0.8}}], "lowest_form_over_the_lowest_state_of_Ti_here_eV": {"r²SCAN": 0.59, "PBEsol": 0.65, "RPBE": 0.55}, "main_hops": [{"hop": 1, "between_forms": ["E", "E"], "atoms_that_move_A": [["Ti", 2.53]], "Ti_at_the_top": {"height_A": 1.13, "neighbours_A": {"Al": [2.65, 2.68, 2.68, 2.76, 2.76, 2.98, 3.0, 3.0, 3.01]}, "next_atom_beyond_those_A": 3.66, "Voronoi_volume_A3": 19.5}, "top_over_its_two_ends_eV": {"r²SCAN": [0.53, 0.53]}, "top_over_the_lowest_form_eV": {"r²SCAN": 1.14}}, {"hop": 2, "between_forms": ["D", "F"], "atoms_that_move_A": [["Ti", 2.84]], "Ti_at_the_top": {"height_A": 1.93, "neighbours_A": {"Al": [2.59, 2.64, 2.66, 2.67]}, "next_atom_beyond_those_A": 2.96, "Voronoi_volume_A3": 19.4}, "top_over_its_two_ends_eV": {"r²SCAN": [1.37, 1.0]}, "top_over_the_lowest_form_eV": {"r²SCAN": 1.79}}], "lowest_route_along_[1-10]": {"hops_in_a_repeat": 5, "repeat_A": {"[1-10]": 2.82, "[33-2]": 0.0}, "highest_hop": 1, "migration_barrier_eV": {"r²SCAN": 1.14, "PBEsol": 1.09, "RPBE": 1.02}}, "lowest_route_along_[33-2]": {"hops_in_a_repeat": 6, "repeat_A": {"[1-10]": 1.41, "[33-2]": 4.68}, "highest_hop": 2, "migration_barrier_eV": {"r²SCAN": 1.79, "PBEsol": 1.62, "RPBE": 1.53}}}, {"defect": "Ti as an interstitial, or on a site beside an interstitial Al atom", "searched": {"PET-MAD": {"starts": 126, "forms": 44, "paths": 1390}, "r²SCAN": {"forms": 15, "paths": 10, "further_tops_looked_at": 40}}, "forms": [{"form": "A", "Ti": {"height_A": 2.37, "neighbours_A": {"Al": [2.7, 2.81, 2.82, 2.87, 2.87, 2.87, 2.87, 2.87, 2.88, 2.89, 2.89, 2.89, 2.9]}, "next_atom_beyond_those_A": 4.09, "Voronoi_volume_A3": 16.1, "from_the_nearest_Al_site_A": 0.11}, "Al_atom_farthest_off_a_site": {"height_A": 0.07, "neighbours_A": {"Al": [2.46, 2.47, 2.49, 2.5, 2.52, 2.52, 2.68, 3.0], "Ti": [2.7]}, "next_atom_beyond_those_A": 3.9, "Voronoi_volume_A3": 13.4, "from_the_nearest_Al_site_A": 2.1}, "Ti_to_that_A": 2.7, "host_atoms_well_off_their_sites": 1, "over_the_lowest_form_eV": {"r²SCAN": 0.0}}, {"form": "B", "Ti": {"height_A": 0.06, "neighbours_A": {"Al": [2.75, 2.76, 2.78, 2.82, 2.84, 2.86, 2.87, 2.87, 2.89, 2.89, 2.9, 2.9, 3.0]}, "next_atom_beyond_those_A": 4.13, "Voronoi_volume_A3": 16.0, "from_the_nearest_Al_site_A": 0.08}, "Al_atom_farthest_off_a_site": {"height_A": 0.99, "neighbours_A": {"Al": [2.47, 2.49, 2.67, 2.71, 2.71, 2.77, 2.82, 2.94, 3.02, 3.14], "Ti": [2.86]}, "next_atom_beyond_those_A": 3.82, "Voronoi_volume_A3": 15.3, "from_the_nearest_Al_site_A": 1.35}, "Ti_to_that_A": 2.86, "host_atoms_well_off_their_sites": 3, "over_the_lowest_form_eV": {"r²SCAN": 0.04}}, {"form": "C", "Ti": {"height_A": 2.35, "neighbours_A": {"Al": [2.75, 2.77, 2.79, 2.81, 2.81, 2.84, 2.85, 2.86, 2.9, 2.9, 2.91, 2.94, 3.03]}, "next_atom_beyond_those_A": 4.11, "Voronoi_volume_A3": 16.0, "from_the_nearest_Al_site_A": 0.3}, "Al_atom_farthest_off_a_site": {"height_A": 1.06, "neighbours_A": {"Al": [2.49, 2.49, 2.68, 2.72, 2.72, 2.78, 2.84, 2.95, 2.99, 3.09], "Ti": [2.9]}, "next_atom_beyond_those_A": 3.78, "Voronoi_volume_A3": 15.4, "from_the_nearest_Al_site_A": 1.32}, "Ti_to_that_A": 2.9, "host_atoms_well_off_their_sites": 4, "over_the_lowest_form_eV": {"r²SCAN": 0.06}}, {"form": "D", "Ti": {"height_A": 0.0, "neighbours_A": {"Al": [2.53, 2.76, 2.76, 2.77, 2.81, 2.81, 2.87, 2.87, 2.89, 2.89, 2.92, 3.12, 3.12]}, "next_atom_beyond_those_A": 4.07, "Voronoi_volume_A3": 15.9, "from_the_nearest_Al_site_A": 0.19}, "Al_atom_farthest_off_a_site": {"height_A": 0.01, "neighbours_A": {"Al": [2.43, 2.44, 2.49, 2.49, 2.5, 2.76, 2.76, 2.84], "Ti": [2.53]}, "next_atom_beyond_those_A": 3.84, "Voronoi_volume_A3": 13.3, "from_the_nearest_Al_site_A": 1.96}, "Ti_to_that_A": 2.53, "host_atoms_well_off_their_sites": 1, "over_the_lowest_form_eV": {"r²SCAN": 0.09}}, {"form": "E", "Ti": {"height_A": 1.36, "neighbours_A": {"Al": [2.67, 2.72, 2.75, 2.77, 2.78, 2.78, 2.79, 2.8, 2.8, 2.83, 2.85, 2.97]}, "next_atom_beyond_those_A": 3.99, "Voronoi_volume_A3": 15.4, "from_the_nearest_Al_site_A": 0.2}, "Al_atom_farthest_off_a_site": {"height_A": 0.99, "neighbours_A": {"Al": [2.47, 2.5, 2.69, 2.71, 2.75, 2.78, 2.89, 2.99, 3.01, 3.08], "Ti": [2.72]}, "next_atom_beyond_those_A": 3.85, "Voronoi_volume_A3": 15.3, "from_the_nearest_Al_site_A": 1.42}, "Ti_to_that_A": 2.72, "host_atoms_well_off_their_sites": 3, "over_the_lowest_form_eV": {"r²SCAN": 0.24}}, {"form": "F", "Ti": {"height_A": 1.06, "neighbours_A": {"Al": [2.52, 2.53, 2.71, 2.71, 2.74, 2.78, 2.8, 2.9, 2.92, 2.93, 2.94]}, "next_atom_beyond_those_A": 3.88, "Voronoi_volume_A3": 15.4, "from_the_nearest_Al_site_A": 1.39}, "host_atoms_well_off_their_sites": 2, "over_the_lowest_form_eV": {"r²SCAN": 0.65}}], "lowest_form_over_the_lowest_state_of_Ti_here_eV": {"r²SCAN": 1.79, "PBEsol": 1.59, "RPBE": 1.48}, "main_hops": [{"hop": 1, "between_forms": ["E", "F"], "atoms_that_move_A": [["Al", 2.02], ["Al", 1.43], ["Ti", 1.38], ["Al", 1.21], ["Al", 1.2], ["Al", 0.87], ["Al", 0.81]], "Ti_at_the_top": {"height_A": 1.2, "neighbours_A": {"Al": [2.51, 2.6, 2.73, 2.74, 2.74, 2.74, 2.84, 2.96, 3.03, 3.09, 3.1, 3.18]}, "next_atom_beyond_those_A": 3.5, "Voronoi_volume_A3": 16.1}, "top_over_its_two_ends_eV": {"r²SCAN": [0.44, 0.03]}, "top_over_the_lowest_form_eV": {"r²SCAN": 0.69}}, {"hop": 2, "between_forms": ["E", "D"], "atoms_that_move_A": [["Al", 2.65], ["Ti", 2.61], ["Al", 2.22], ["Al", 1.39], ["Al", 1.13], ["Al", 0.9], ["Al", 0.86]], "Ti_at_the_top": {"height_A": 0.72, "neighbours_A": {"Al": [2.51, 2.52, 2.55, 2.65, 2.67, 2.76, 2.76, 2.82, 2.94]}, "next_atom_beyond_those_A": 3.42, "Voronoi_volume_A3": 15.5}, "top_over_its_two_ends_eV": {"r²SCAN": [1.27, 1.42]}, "top_over_the_lowest_form_eV": {"r²SCAN": 1.51}}], "lowest_route_along_[1-10]": {"hops_in_a_repeat": 3, "repeat_A": {"[1-10]": 2.82, "[33-2]": 0.0}, "highest_hop": 1, "migration_barrier_eV": {"r²SCAN": 0.69, "PBEsol": 0.61, "RPBE": 0.6}}, "lowest_route_along_[33-2]": {"hops_in_a_repeat": 5, "repeat_A": {"[1-10]": 1.41, "[33-2]": 4.68}, "highest_hop": 2, "migration_barrier_eV": {"r²SCAN": 1.51, "PBEsol": 1.33, "RPBE": 1.3}}}], "result": {"in the perfect crystal": {"carried_in_r²SCAN_by": "Ti in place of Al, with one Al vacancy", "activation_energy_eV": {"r²SCAN": 2.32, "PBEsol": 2.26, "RPBE": 2.06}}, "along [1-10]": {"carried_in_r²SCAN_by": "Ti in place of Al, with one Al vacancy", "activation_energy_eV": {"r²SCAN": 1.73, "PBEsol": 1.74, "RPBE": 1.57}}, "along [33-2]": {"carried_in_r²SCAN_by": "Ti in place of Al, with one Al vacancy", "activation_energy_eV": {"r²SCAN": 2.38, "PBEsol": 2.27, "RPBE": 2.08}}, "segregation_energy_eV_negative_if_bound": {"r²SCAN": -0.09, "PBEsol": -0.05, "RPBE": -0.05}, "easiest_top_over_the_lowest_state_in_the_perfect_crystal_eV": {"r²SCAN": 1.64, "PBEsol": 1.69, "RPBE": 1.52}, "easiest_direction_less_the_perfect_crystal_eV": {"r²SCAN": -0.59, "PBEsol": -0.52, "RPBE": -0.49}, "agreement": "The methods agree on the sign. In r²SCAN, PBEsol and RPBE the activation energy is lower along the boundary. They span 0.10 eV, or 17% of the largest.", "with_the_segregation_energy_counted": {"about": "That difference plus the segregation energy is the change in the activation energy of the flux of Ti, while it's dilute and in equilibrium with the perfect crystal. A strongly bound one soon fills its sites, and then gains less.", "easiest_direction_less_the_perfect_crystal_eV": {"r²SCAN": -0.68, "PBEsol": -0.58, "RPBE": -0.54}, "agreement": "The methods agree on the sign. In r²SCAN, PBEsol and RPBE that flux has a lower activation energy along the boundary. They span 0.14 eV, or 21% of the largest."}, "log10_rates": {"about": "The common logarithm of (kT/h) exp(−E/kT), per second, with that activation energy as E. The prefactor is assumed, and entropies and correlation are left out, so it may be off by a few powers of ten.", "at_100_C": {"easiest direction": {"r²SCAN": -10.5, "PBEsol": -10.6, "RPBE": -8.3, "spread": 2.3}, "perfect crystal": {"r²SCAN": -18.4, "PBEsol": -17.6, "RPBE": -14.9, "spread": 3.5}}, "at_400_C": {"easiest direction": {"r²SCAN": 0.2, "PBEsol": 0.1, "RPBE": 1.4, "spread": 1.3}, "perfect crystal": {"r²SCAN": -4.2, "PBEsol": -3.8, "RPBE": -2.3, "spread": 1.9}}}}, "structures": {"of": "Ti in place of Al, with one Al vacancy, at the boundary, relaxed in r²SCAN", "cell_A": [[9.8863, 4.6841, 0.0], [0.0, 9.3683, 0.0], [0.0, 0.0, 26.8784]], "boundary_at_z_A": 13.44, "symbols": "Al Al Al Al Al Al Al Al Al Al Al Al Al Al Al Al Al Al Al Al Al Al Al Al Al Al Al Al Al Al Al Al Al Al Al Al Al Al Al Al Al Al Al Al Al Al Al Al Al Al Al Al Al Al Al Al Al Al Al Al Al Al Al Al Al Al Al Al Al Al Al Al Al Al Al Al Al Al Al Al Al Al Al Al Al Al Al Al Al Al Al Al Al Al Al Al Al Al Al Al Al Al Al Al Al Al Al Al Al Al Al Al Al Al Al Al Al Al Al Al Al Al Al Al Al Al Al Al Al Al Al Al Al Al Al Al Al Al Al Al Al Al Al Al Al Al Al Al Al Al Al Al Ti", "lowest_form_A": [[2.12, 2.37, 0.0], [0.71, 0.22, 1.34], [0.71, 0.22, 25.54], [3.53, 7.05, 0.0], [2.12, 4.9, 1.34], [2.12, 4.9, 25.54], [4.94, 11.73, 0.0], [3.53, 9.59, 1.34], [3.53, 9.59, 25.54], [6.36, 7.05, 0.0], [4.94, 4.9, 1.34], [4.94, 4.9, 25.54], [7.77, 11.73, 0.0], [6.36, 9.59, 1.34], [6.36, 9.59, 25.54], [9.18, 7.05, 0.0], [7.77, 4.9, 1.34], [7.77, 4.9, 25.54], [10.59, 11.73, 0.0], [9.18, 9.59, 1.34], [9.18, 9.59, 25.54], [3.53, 2.77, 2.47], [2.12, 0.66, 3.74], [2.12, 3.21, 4.92], [0.71, 1.07, 6.15], [3.51, 3.62, 7.36], [2.13, 1.5, 8.57], [0.72, 1.93, 10.97], [3.52, 4.49, 12.09], [2.12, 2.29, 13.45], [3.54, 4.47, 14.74], [0.72, 1.92, 15.89], [2.13, 4.04, 17.14], [2.13, 1.49, 18.32], [3.54, 3.62, 19.56], [0.71, 1.06, 20.74], [2.12, 3.19, 21.97], [2.12, 0.64, 23.15], [3.53, 2.77, 24.41], [4.94, 7.45, 2.47], [3.53, 5.34, 3.71], [3.53, 7.88, 4.9], [2.12, 5.77, 6.12], [4.95, 8.3, 7.33], [3.52, 6.16, 8.56], [3.57, 8.74, 9.77], [2.12, 6.6, 10.96], [3.55, 7.0, 13.42], [4.95, 9.15, 14.61], [2.13, 6.61, 15.88], [3.56, 8.73, 17.1], [3.54, 6.18, 18.32], [4.95, 8.3, 19.54], [2.12, 5.75, 20.74], [3.53, 7.88, 21.96], [3.53, 5.33, 23.15], [4.94, 7.45, 24.41], [6.36, 12.14, 2.47], [4.94, 10.02, 3.72], [4.94, 12.56, 4.91], [3.54, 10.44, 6.15], [6.34, 12.97, 7.33], [4.96, 10.84, 8.55], [4.92, 13.42, 9.74], [3.54, 11.27, 10.99], [6.35, 13.87, 12.09], [4.93, 11.72, 13.42], [6.37, 13.84, 14.76], [3.54, 11.28, 15.88], [4.96, 13.41, 17.14], [4.95, 10.86, 18.32], [6.36, 12.99, 19.55], [3.54, 10.43, 20.74], [4.94, 12.56, 21.97], [4.94, 10.02, 23.15], [6.36, 12.14, 24.4], [7.77, 7.45, 2.47], [6.35, 5.33, 3.72], [6.36, 7.88, 4.91], [4.92, 5.74, 6.14], [7.78, 8.28, 7.34], [6.34, 6.16, 8.57], [6.36, 8.74, 9.76], [4.98, 6.69, 11.02], [7.72, 9.18, 12.09], [6.38, 7.02, 13.43], [7.77, 9.16, 14.74], [4.95, 6.6, 15.89], [6.36, 8.73, 17.1], [6.37, 6.18, 18.32], [7.77, 8.31, 19.54], [4.95, 5.75, 20.74], [6.36, 7.88, 21.97], [6.35, 5.33, 23.16], [7.77, 7.45, 24.41], [9.18, 12.14, 2.47], [7.77, 10.01, 3.72], [7.77, 12.56, 4.91], [6.37, 10.42, 6.14], [9.18, 12.97, 7.32], [7.78, 10.85, 8.56], [7.74, 13.4, 9.74], [6.31, 11.26, 10.99], [9.19, 13.86, 12.1], [7.75, 11.71, 13.42], [9.2, 13.84, 14.76], [6.36, 11.28, 15.88], [7.78, 13.41, 17.14], [7.77, 10.86, 18.32], [9.19, 12.98, 19.55], [6.36, 10.44, 20.74], [7.77, 12.56, 21.97], [7.77, 10.01, 23.15], [9.18, 12.14, 24.4], [10.6, 7.46, 2.47], [9.18, 5.33, 3.73], [9.19, 7.87, 4.91], [7.75, 5.73, 6.14], [10.61, 8.3, 7.35], [9.16, 6.15, 8.54], [9.21, 8.73, 9.73], [7.78, 6.62, 10.97], [10.57, 9.17, 12.09], [9.21, 7.01, 13.43], [10.61, 9.15, 14.75], [7.78, 6.61, 15.89], [9.2, 8.73, 17.14], [9.19, 6.18, 18.33], [10.6, 8.3, 19.55], [7.77, 5.75, 20.74], [9.18, 7.88, 21.97], [9.18, 5.33, 23.15], [10.59, 7.45, 24.41], [12.0, 12.14, 2.46], [10.6, 10.02, 3.72], [10.6, 12.57, 4.9], [9.2, 10.43, 6.14], [12.01, 12.98, 7.34], [10.61, 10.84, 8.56], [10.58, 13.4, 9.73], [9.15, 11.31, 10.98], [12.06, 13.84, 12.1], [10.59, 11.7, 13.42], [12.03, 13.82, 14.74], [9.19, 11.29, 15.88], [10.61, 13.41, 17.13], [10.6, 10.86, 18.32], [12.02, 12.99, 19.54], [9.19, 10.44, 20.74], [10.6, 12.56, 21.97], [10.59, 10.01, 23.15], [12.01, 12.14, 24.41], [2.12, 4.03, 9.77]], "top_of_the_easiest_route_A": [[2.12, 2.37, 0.0], [0.71, 0.22, 1.34], [0.71, 0.22, 25.54], [3.53, 7.05, 0.0], [2.12, 4.9, 1.34], [2.12, 4.9, 25.54], [4.94, 11.73, 0.0], [3.53, 9.59, 1.34], [3.53, 9.59, 25.54], [6.36, 7.05, 0.0], [4.94, 4.9, 1.34], [4.94, 4.9, 25.54], [7.77, 11.73, 0.0], [6.36, 9.59, 1.34], [6.36, 9.59, 25.54], [9.18, 7.05, 0.0], [7.77, 4.9, 1.34], [7.77, 4.9, 25.54], [10.59, 11.73, 0.0], [9.18, 9.59, 1.34], [9.18, 9.59, 25.54], [3.54, 2.77, 2.47], [2.12, 0.66, 3.72], [2.11, 3.22, 4.89], [0.71, 1.1, 6.14], [3.52, 3.66, 7.32], [2.13, 1.55, 8.58], [2.15, 4.1, 9.79], [0.72, 1.95, 10.99], [2.13, 2.33, 13.44], [3.56, 4.37, 14.68], [0.71, 1.86, 15.88], [2.14, 3.98, 17.13], [2.12, 1.44, 18.33], [3.54, 3.58, 19.55], [0.71, 1.03, 20.74], [2.12, 3.17, 21.97], [2.12, 0.63, 23.15], [3.53, 2.76, 24.41], [4.94, 7.46, 2.47], [3.53, 5.34, 3.72], [3.53, 7.91, 4.89], [2.11, 5.78, 6.12], [4.94, 8.35, 7.3], [3.52, 6.24, 8.49], [3.53, 8.77, 9.72], [2.15, 6.58, 10.98], [4.94, 9.11, 12.08], [3.57, 6.84, 13.36], [4.96, 8.98, 14.75], [2.16, 6.54, 15.87], [3.54, 8.66, 17.15], [3.54, 6.12, 18.34], [4.95, 8.26, 19.56], [2.12, 5.71, 20.75], [3.54, 7.85, 21.98], [3.53, 5.31, 23.16], [4.94, 7.44, 24.41], [6.36, 12.14, 2.47], [4.94, 10.03, 3.72], [4.94, 12.58, 4.9], [3.53, 10.48, 6.14], [6.36, 13.03, 7.31], [4.94, 10.88, 8.57], [4.94, 13.49, 9.64], [3.57, 11.42, 11.05], [4.95, 11.43, 13.57], [6.36, 13.74, 14.69], [3.53, 11.2, 15.93], [4.95, 13.35, 17.11], [4.95, 10.8, 18.33], [6.36, 12.94, 19.55], [3.54, 10.4, 20.74], [4.94, 12.54, 21.97], [4.94, 9.99, 23.16], [6.36, 12.13, 24.41], [7.77, 7.46, 2.47], [6.36, 5.34, 3.72], [6.36, 7.9, 4.89], [4.94, 5.78, 6.1], [7.77, 8.34, 7.32], [6.37, 6.24, 8.49], [6.36, 8.77, 9.73], [4.94, 6.64, 10.85], [7.75, 9.16, 12.1], [6.34, 6.85, 13.37], [7.78, 9.1, 14.75], [4.95, 6.51, 15.92], [6.37, 8.66, 17.15], [6.36, 6.12, 18.34], [7.78, 8.26, 19.56], [4.95, 5.71, 20.75], [6.36, 7.85, 21.98], [6.36, 5.31, 23.16], [7.77, 7.44, 24.41], [9.18, 12.14, 2.47], [7.76, 10.03, 3.72], [7.77, 12.59, 4.89], [6.36, 10.47, 6.14], [9.17, 13.02, 7.34], [7.75, 10.92, 8.58], [7.73, 13.47, 9.79], [6.32, 11.42, 11.05], [9.15, 13.85, 12.11], [7.77, 11.7, 13.44], [9.19, 13.79, 14.76], [6.37, 11.2, 15.93], [7.77, 13.35, 17.12], [7.79, 10.81, 18.33], [9.18, 12.95, 19.55], [6.36, 10.4, 20.74], [7.77, 12.54, 21.97], [7.77, 9.99, 23.15], [9.18, 12.13, 24.41], [10.6, 7.46, 2.47], [9.18, 5.34, 3.72], [9.18, 7.9, 4.91], [7.78, 5.78, 6.12], [10.6, 8.34, 7.34], [9.19, 6.2, 8.56], [9.16, 8.74, 9.74], [7.73, 6.57, 10.98], [10.61, 9.17, 12.11], [9.16, 6.98, 13.42], [10.62, 9.1, 14.76], [7.76, 6.54, 15.87], [9.19, 8.67, 17.14], [9.18, 6.12, 18.32], [10.6, 8.26, 19.55], [7.77, 5.71, 20.74], [9.18, 7.85, 21.97], [9.18, 5.31, 23.16], [10.59, 7.44, 24.41], [12.0, 12.14, 2.47], [10.58, 10.03, 3.72], [10.59, 12.59, 4.91], [9.18, 10.47, 6.14], [12.0, 13.03, 7.32], [10.58, 10.88, 8.55], [10.61, 13.43, 9.74], [9.16, 11.32, 10.99], [12.02, 13.85, 12.1], [10.63, 11.66, 13.42], [12.02, 13.78, 14.75], [9.2, 11.23, 15.88], [10.6, 13.35, 17.14], [10.61, 10.81, 18.31], [12.01, 12.94, 19.56], [9.19, 10.4, 20.74], [10.6, 12.53, 21.97], [10.59, 10.0, 23.16], [12.01, 12.13, 24.41], [4.97, 4.39, 12.31]]}, "notes_on_the_results": {"doubts": ["For Ti as an interstitial, or on a site beside an interstitial Al atom, at the boundary: its highest hop along [1-10] moves 7 atoms at once, by 8.9 Å in all, in a cell only 9.4 Å wide, so its barrier may depend on that width.", "For Ti as an interstitial, or on a site beside an interstitial Al atom, at the boundary: its highest hop along [33-2] moves 7 atoms at once, by 11.8 Å in all, in a cell only 9.4 Å wide, so its barrier may depend on that width."]}, "run_times": ["search for forms and paths on the learned potential PET-MAD, 24 runs (107 to 155 atoms): 3 to 4,592 s each on 8 vCPUs (AMD EPYC, Intel Xeon).", "search for forms and paths on the learned potential PET-MAD, 2 runs (153 to 155 atoms): 1,149 to 10,731 s each on 16 vCPUs (AMD EPYC).", "r²SCAN relaxations of forms, paths and saddles in the DFT code, 51 runs (107 to 155 atoms): 82 to 1,533 s each on 8 vCPUs (AMD EPYC, Intel Xeon).", "r²SCAN single point, with a search for lower electronic states, in the DFT code, 19 runs (107 to 256 atoms): 18 to 30 s each on one H100.", "PBEsol stresses of the perfect crystal, for its lattice, in the DFT code (1 atoms): 4 s on 16 vCPUs (AMD EPYC).", "PBEsol single point, with a search for lower electronic states, in the DFT code, 10 runs (107 to 155 atoms): 10 to 26 s each on one H100.", "RPBE stresses of the perfect crystal, for its lattice, in the DFT code (1 atoms): 4 s on 16 vCPUs (AMD EPYC).", "RPBE single point, with a search for lower electronic states, in the DFT code, 10 runs (107 to 155 atoms): 11 to 25 s each on one H100.", "r²SCAN single point, with a search for lower electronic states, in the DFT code, 8 runs (153 atoms): 163 to 398 s each on 16 vCPUs (AMD EPYC, Intel Xeon).", "PBEsol single point, with a search for lower electronic states, in the DFT code, 5 runs (108 to 153 atoms): 85 to 147 s each on 16 vCPUs (AMD EPYC, Intel Xeon, Intel Xeon 6975P-C).", "RPBE single point, with a search for lower electronic states, in the DFT code, 5 runs (108 to 153 atoms): 46 to 129 s each on 16 vCPUs (AMD EPYC, Intel Xeon).", "r²SCAN single point, with a search for lower electronic states, in the DFT code (108 atoms): 119 s on 8 vCPUs (AMD EPYC).", "r²SCAN relaxation, 2 runs (108 to 256 atoms): 21 to 147 s each on 8 vCPUs (AMD EPYC, Intel Xeon)."]}